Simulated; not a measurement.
{"material": "Imma Zn₂SnO₄(001) [spinel (100)] on Pnma Ba₅P₄(010)", "family": "junctions of semiconductors and insulators", "design": {"substrate": "Ba5P4", "film": "Zn2SnO4", "fit": 1}, "method": "Our DFT code. r²SCAN+rVV10 with PAW at 480 eV and a dipole correction, on two stoichiometric slabs that meet at one interface, in vacuum. A metal's slab is about 12 Å thick, and another's about 18 to 22 Å, or less in the densest crystals. The learned potential PET-MAD, with D3, thins the strained film, relaxes each slab's far face, and searches the placings of a few stored endings. It moves a magnetic metal, and some other magnets, only as a whole, and those thin as a usual metal does. For up to three pairs of endings, DFT then relaxes up to 6 Å on each side of the interface, with the rest of the film rigid, and the same atoms of each slab alone. The values are those of the pair with the highest work of separation less the cost of its two cuts, which is the potential's less what the bare slabs gain in DFT. Band edges are the unstrained bulk crystals' in HSE06, plus spin–orbit shifts from r²SCAN in VASP where an element is as heavy as Cu (in a magnet, only with Se, Br, Te or I). They are lined up by the atoms' potentials in each slab's middle, and followed to the interface along any field there. Where a metal's carriers enter r²SCAN's own bands, they are read just behind the relaxed atoms. The crystals were relaxed once beforehand in VASP's r²SCAN+rVV10, and PET-MAD ranked their faces.", "check_against_measurements": {"summary": "The valence offsets were compared with published measurements on 103 pairs, whatever face was measured, and the conduction offsets on 40, many of them derived from measured gaps. They were 0.91 and 0.93 eV off (root mean square). Half of the valence offsets were within 0.38 eV, but 19 missed by over 1 eV, and the worst by 3.9 eV. Sorted afterwards, those with a face that is said to be made neutral by a partly filled plane, or with a warning of a field, did no better than predicting no change, and those with a gap of over 6 eV were about 1.2 eV off. The work and the dipole are unchecked. About a fifth of the library was added after this comparison: most of its magnets, ordered alloys and semimetals, every crystal of over 24 atoms, and those with Pr, Nd or a noble gas.", "properties": {"valence offset": {"bar": "missed, with a mean error in a change of 0.92 eV, against a bar of 0.35 and 1.76 for predicting no change", "least_change_taken_as_resolved": "0.95 eV"}, "conduction offset": {"bar": "missed, with a mean error in a change of 0.70 eV, against a bar of 0.35 and 1.42 for predicting no change", "least_change_taken_as_resolved": "0.95 eV"}}}, "known_limit": "Our DFT code often warns that a k-mesh, which is shifted off Γ, lacks the crystal's symmetry. For 107 bulk crystals with that warning, the HSE06 gaps were within 0.1 eV of VASP's. Its effect on the slabs is untested.", "no_result": "The band edges of bulk Ba₅P₄ couldn't be calculated, so no DFT was run on the interface. The electrons did not reach self-consistency.", "run_times": ["r²SCAN+rVV10 potentials and edges of a bulk crystal in our DFT code, 2 runs (14 to 36 atoms): 10 to 35 s each on 16 vCPUs (AMD EPYC, Intel Xeon).", "HSE06 band edges of a bulk crystal in our DFT code (36 atoms): 22 s on 60 vCPUs (AMD EPYC).", "HSE06 band edges of a bulk crystal in our DFT code (14 atoms): 15 s on 16 vCPUs (AMD EPYC).", "structure search with the learned potential PET-MAD and D3 (222 atoms): 877 s on 16 vCPUs (AMD EPYC)."]}